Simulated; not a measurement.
{"series": "A film of wurtzite AlN (0001), 8 cation planes thick, at the polar bulk's lattice, between two like electrodes, polarised upwards, with one N vacancy in the layer of cation plane 7", "what_changes": "both electrodes", "about": "These values are gathered from the members' own records, and the series may have further members that aren't given here. A pair of members is compared in the methods that have both. The methods disagree on it if two put it in opposite orders, each by more than any stated margin, and it's otherwise too close to tell if one is within that margin. Signs are counted likewise. A percentage is null where the mean size is within the margin. Agreement between methods doesn't show that they're right.", "quantities": [{"quantity": "the energy to make the defect, in eV, against half of N₂", "methods_and_checks": ["Each is a shorted, periodic stack at 0 K, relaxed in r²SCAN+rVV10 in VASP from one domain, with interfaces that the learned potential PET-MAD proposed. The other methods are single points on that structure. The electrodes are strained onto the film, by amounts and in cells that can differ between members. An alloy is one ordered arrangement. A stack with an electrode of pure Fe, Co or Ni has collinear spin, and any other has no spin, even if it's magnetic. A defect can trade electrons with the electrodes, and a charged one is then a sheet of charge, which can cost more than a dilute one would. These energies have no measured values to be checked against. Faces of nearly the same energy can have very different barriers, and the search can miss a lower one. Between HfO₂, Hf₀.₅Zr₀.₅O₂ and ZrO₂ on one electrode, beyond the usual shift between those films, 30% of the barriers differed by over 0.25 eV (14% of their mean), and the worst by 2.5 eV, which can reverse the change on switching. So such a difference may come from the face that was found, and not from the film or electrode."], "members": [{"member": "Al(111)", "note": "There is one in 58 Å², and the emptied site is 14.3 Å above the bottom cation plane. Its cell has 58 Å², with an electrode strained by up to 3%. It has doubts on a distorted electrode.", "r²SCAN+rVV10": 5.61, "PBEsol": 4.91, "LDA": 5.41, "RPBE": 4.39}, {"member": "W(110)", "note": "There is one in 42 Å², and the emptied site is 14.3 Å above the bottom cation plane. Its cell has 42 Å², with an electrode strained by up to 2%.", "r²SCAN+rVV10": 5.26, "PBEsol": 4.61, "LDA": 5.09, "RPBE": 4.09}], "agreement": {"margin": 0.05, "all methods": {"on_each_member's_sign": {"agree": 2, "disagree": 0}, "on_each_pair's_order": {"agree": 1, "disagree": 0}}, "PBEsol against r²SCAN+rVV10": {"on_each_member's_sign": {"agree": 2, "disagree": 0}, "on_each_pair's_order": {"agree": 1, "disagree": 0}, "mean_difference": -0.675, "mean_absolute_difference_as_percent_of_the_mean_size": 12.4, "mean_absolute_difference_in_changes_between_members_as_percent_of_their_mean_size": 14.3}, "LDA against r²SCAN+rVV10": {"on_each_member's_sign": {"agree": 2, "disagree": 0}, "on_each_pair's_order": {"agree": 1, "disagree": 0}, "mean_difference": -0.185, "mean_absolute_difference_as_percent_of_the_mean_size": 3.4, "mean_absolute_difference_in_changes_between_members_as_percent_of_their_mean_size": 8.6}, "RPBE against r²SCAN+rVV10": {"on_each_member's_sign": {"agree": 2, "disagree": 0}, "on_each_pair's_order": {"agree": 1, "disagree": 0}, "mean_difference": -1.2, "mean_absolute_difference_as_percent_of_the_mean_size": 22.0, "mean_absolute_difference_in_changes_between_members_as_percent_of_their_mean_size": 14.3}}}]}